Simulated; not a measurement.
{"series": "Single impacts of Xe at 25 eV on fluorinated monoclinic HfO₂(-111), with 18.3 F per nm², along the normal", "what_changes": "the aim", "about": "These values are gathered from the members' own records, and the series may have further members that aren't given here. A pair of members is compared in the methods that have both. The methods disagree on it if two put it in opposite orders, each by more than any stated margin, and it's otherwise too close to tell if one is within that margin. Signs are counted likewise. A percentage is null where the mean size is within the margin. Agreement between methods doesn't show that they're right.", "quantities": [{"quantity": "the share of its energy that the projectile takes away, in %", "methods_and_checks": ["Each value is from one trajectory of a neutral atom into a slab at rest, by Born–Oppenheimer dynamics in VASP in the functional that is named. It hasn't been checked against measurements. The periodic cells are small, which can change what leaves and the damage. Such cells were tested against much larger ones with Ar, on a learned potential. Where either cell lost an atom off its top, both lost as many in about 70%. The counts of broken bonds differed by 28% of their mean. Bonds are judged by distance."], "members": [{"member": "a point 0.1 Å from the highest Hf atom", "note": "In r²SCAN: The Xe is reflected, and keeps 1.30 eV (5.2% of its energy). Nothing else leaves within 426 fs. Once relaxed, atoms of the slab that have moved by over 1 Å: 3 F (the deepest began 0.7 Å beneath the host's top), of which 1 took a like atom's place. The furthest move is 2.68 Å. Bonds between its remaining atoms that are broken: 6 Hf–F. New ones: 4 Hf–F and 1 Hf–O (2.17 to 2.43 Å). Its own record lists a doubt.", "r²SCAN": 5.2}, {"member": "point 1 of an evenly scattered sequence", "note": "In r²SCAN: The Xe is reflected, and keeps 4.04 eV (16.2% of its energy). Nothing else leaves within 369 fs. Once relaxed, the slab's remaining atoms are within 0.3 Å of their places, and no bond between them is broken or new. Its own record lists a doubt.", "r²SCAN": 16.2}]}, {"quantity": "the projectile's greatest depth beneath the host's highest atom, in Å", "methods_and_checks": ["Each value is from one trajectory of a neutral atom into a slab at rest, by Born–Oppenheimer dynamics in VASP in the functional that is named. It hasn't been checked against measurements."], "members": [{"member": "a point 0.1 Å from the highest Hf atom", "note": "Its own record lists a doubt.", "r²SCAN": -1.66}, {"member": "point 1 of an evenly scattered sequence", "note": "Its own record lists a doubt.", "r²SCAN": -0.68}]}, {"quantity": "the greatest kinetic energy of any of the slab's atoms, in eV", "methods_and_checks": ["Each value is from one trajectory of a neutral atom into a slab at rest, by Born–Oppenheimer dynamics in VASP in the functional that is named. It hasn't been checked against measurements."], "members": [{"member": "a point 0.1 Å from the highest Hf atom", "note": "Its own record lists a doubt.", "r²SCAN": 7.47}, {"member": "point 1 of an evenly scattered sequence", "note": "Its own record lists a doubt.", "r²SCAN": 3.75}]}, {"quantity": "the potential energy at the step with the greatest force on the projectile, in eV", "methods_and_checks": ["Single points in VASP on structures from one r²SCAN trajectory for each member, counted from the slab at rest and the projectile far away. All the methods share those structures, and what an impact leaves is partly chance, so their agreement doesn't make a jump between members a trend. No such energy has been checked against a measurement."], "members": [{"member": "a point 0.1 Å from the highest Hf atom", "note": "Its own record lists a doubt.", "r²SCAN": 13.12, "r²SCAN+rVV10": 12.74, "PBEsol": 12.16, "RPBE": 14.04}, {"member": "point 1 of an evenly scattered sequence", "note": "Its own record lists a doubt.", "r²SCAN": 11.93, "r²SCAN+rVV10": 11.53, "PBEsol": 10.93, "RPBE": 12.9}], "agreement": {"margin": 0.2, "all methods": {"on_each_member's_sign": {"agree": 2, "disagree": 0}, "on_each_pair's_order": {"agree": 1, "disagree": 0}}, "r²SCAN+rVV10 against r²SCAN": {"on_each_member's_sign": {"agree": 2, "disagree": 0}, "on_each_pair's_order": {"agree": 1, "disagree": 0}, "mean_difference": -0.39, "mean_absolute_difference_as_percent_of_the_mean_size": 3.1, "mean_absolute_difference_in_changes_between_members_as_percent_of_their_mean_size": 1.7}, "PBEsol against r²SCAN": {"on_each_member's_sign": {"agree": 2, "disagree": 0}, "on_each_pair's_order": {"agree": 1, "disagree": 0}, "mean_difference": -0.98, "mean_absolute_difference_as_percent_of_the_mean_size": 7.8, "mean_absolute_difference_in_changes_between_members_as_percent_of_their_mean_size": 3.4}, "RPBE against r²SCAN": {"on_each_member's_sign": {"agree": 2, "disagree": 0}, "on_each_pair's_order": {"agree": 1, "disagree": 0}, "mean_difference": 0.945, "mean_absolute_difference_as_percent_of_the_mean_size": 7.5, "mean_absolute_difference_in_changes_between_members_as_percent_of_their_mean_size": 4.2}}}, {"quantity": "the lasting energy of the relaxed slab and of all that left it, in eV", "methods_and_checks": ["Single points in VASP on structures from one r²SCAN trajectory for each member, counted from the slab at rest and the projectile far away. All the methods share those structures, and what an impact leaves is partly chance, so their agreement doesn't make a jump between members a trend. No such energy has been checked against a measurement. The periodic cells are small, which can change what leaves and the damage. Such cells were tested against much larger ones with Ar, on a learned potential. Where either cell lost an atom off its top, both lost as many in about 70%. The counts of broken bonds differed by 28% of their mean. Bonds are judged by distance."], "members": [{"member": "a point 0.1 Å from the highest Hf atom", "note": "Its own record lists a doubt.", "r²SCAN": 1.32, "r²SCAN+rVV10": 1.28, "PBEsol": 1.24, "RPBE": 1.5}, {"member": "point 1 of an evenly scattered sequence", "note": "Its own record lists a doubt.", "r²SCAN": 0.0, "r²SCAN+rVV10": 0.03, "PBEsol": 0.01, "RPBE": -0.17}], "agreement": {"margin": 0.3, "all methods": {"on_each_member's_sign": {"agree": 1, "disagree": 0, "too_close_to_tell": 1}, "on_each_pair's_order": {"agree": 1, "disagree": 0}}, "r²SCAN+rVV10 against r²SCAN": {"on_each_member's_sign": {"agree": 1, "disagree": 0, "too_close_to_tell": 1}, "on_each_pair's_order": {"agree": 1, "disagree": 0}, "mean_difference": -0.005, "mean_absolute_difference_as_percent_of_the_mean_size": 5.3, "mean_absolute_difference_in_changes_between_members_as_percent_of_their_mean_size": 5.3}, "PBEsol against r²SCAN": {"on_each_member's_sign": {"agree": 1, "disagree": 0, "too_close_to_tell": 1}, "on_each_pair's_order": {"agree": 1, "disagree": 0}, "mean_difference": -0.035, "mean_absolute_difference_as_percent_of_the_mean_size": 6.8, "mean_absolute_difference_in_changes_between_members_as_percent_of_their_mean_size": 6.8}, "RPBE against r²SCAN": {"on_each_member's_sign": {"agree": 1, "disagree": 0, "too_close_to_tell": 1}, "on_each_pair's_order": {"agree": 1, "disagree": 0}, "mean_difference": 0.005, "mean_absolute_difference_as_percent_of_the_mean_size": 26.5, "mean_absolute_difference_in_changes_between_members_as_percent_of_their_mean_size": 26.5}}}]}